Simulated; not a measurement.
{"title": "Ordered monolayers of R–COOH (R = 11-aminoundecyl) on bare Mo(110)", "method": "Plane-wave PAW DFT in VASP 6.6.1, at 0 K with no vibrations. rev-vdW-DF2 relaxed the structures, and r²SCAN+rVV10, optB88-vdW and BEEF-vdW are single points on those. The three vdW-DFs use VASP's recommended PAW datasets at 500 eV, and r²SCAN+rVV10 harder ones at 600 eV. The single points have real-space projectors, a dipole correction and on a metal a finer mesh of k-points than the relaxations. Smearing is Gaussian, of 0.15 eV on a metal and otherwise 0.03, and energies are extrapolated to none. At each density, rigid molecules with extended chains were packed from random starts, the learned potential PET-MAD-S with D3 relaxed and varied the best of those, and DFT relaxed the lowest few. The free molecule is the lowest of up to four conformers, with its chain extended. A second search on the potential began from the lowest arrangements of the heads and their protons that it had found with ethyl tails.", "known_errors": "This kind of calculation missed our marks against measured monolayers, each of which was compared at its measured density, or else at the one with the lowest energy per molecule. For 33 layers the change of work function was off by 0.5 to 0.6 eV (69 to 87%, by the functional), mostly too negative, which is about as poor as guessing one value. Only 8 of those were measured from a clean face, and there rev-vdW-DF2 was off by 0.4 eV (56%). The tilts of 22 were off by 23° (109%), mostly too large. The thicknesses of 13 were off by 18%, and the densities of 18 by 19%, both mostly too small. The energies are unchecked. A second, harder search of 55 random layers found a packing over 0.1 eV lower for 3 of them, by up to 0.3 eV (16%). It moved their changes of work function, which depend strongly on the packing, by about 0.14 eV (12%) on average, and by up to 1.6 eV. Finer k-points moved 16 layers' energies by at most 0.02 eV (0.3% on average). The layer is a perfect crystal with at most three molecules in its cell, on a flat face. So small a cell can space the heads unevenly, which overstates a layer's crowding. A real layer has disordered chains, domains and pinholes, and may rebuild the face, as thiolates do on Cu, Ag and Au by binding adatoms. The search started from the stated form of the head, with acidic protons free to move, so another form may be lower. No barrier to forming the layer, or to its falling apart, was calculated. The energies leave out the entropy that a gas loses on binding, and any solvent, so they don't by themselves say which density forms. ", "face": {"name": "bare Mo(110)", "made": "The slab was cut from the bulk crystal, with 4 atomic layers. The lowest 2 are held at the bulk's places. It keeps the lattice constants of r²SCAN+rVV10, and was relaxed again in each layer's own cell."}, "molecule": {"formula": "C₁₂H₂₅NO₂", "smiles": "OC(=O)CCCCCCCCCCCN", "R": "11-aminoundecyl"}, "equation": "R–COOH → RCOO* + ½ H₂", "notation": "* marks what is on the face, and a negative energy is downhill from the clean face and the gas. A tilt is from the face's normal, and the thickness runs from the clean face's highest atom to each molecule's highest, both other than H, and is averaged over the cell's molecules. The change of work function is that of the vacuum level over the face, against that under the slab.", "layers": [{"molecules_per_nm²": 4.77, "area_per_molecule_Å²": 21.0, "molecules_in_the_cell": 1, "k_points": "9×10", "energy_of_the_equation_per_molecule_eV": {"rev-vdW-DF2": -3.27, "r²SCAN+rVV10": -3.45, "optB88-vdW": -3.7, "BEEF-vdW": -2.46}, "energy_per_area_in_rev-vdW-DF2_eV_per_nm²": -15.6, "change_of_work_function_eV": {"rev-vdW-DF2": -1.68, "r²SCAN+rVV10": -1.73, "optB88-vdW": -1.61, "BEEF-vdW": -1.47}, "work_function_of_the_clean_slab_eV": {"rev-vdW-DF2": 4.83, "r²SCAN+rVV10": 4.76, "optB88-vdW": 4.85, "BEEF-vdW": 4.79}, "tilt_of_each_tail_degrees": [35], "thickness_Å": 14.3, "gauche_bonds_within_the_cell's_tails": 0, "each_molecule's_bonds_to_the_face_Å": ["O–Mo 2.13, O–Mo 2.14, O–Mo 2.18, O–Mo 2.22, C–Mo 2.37, C–Mo 2.54"], "packings_relaxed_with_the_potential": 229, "DFT's_other_packings_above_it_eV_per_molecule": [0.12, 0.19, 0.22], "notes_on_the_results": {"doubts": ["A carboxylate has bent over, and binds through its carbon too, with two single C–O bonds. Its dipole is unlike the upright form's."]}}, {"molecules_per_nm²": 4.09, "area_per_molecule_Å²": 24.5, "molecules_in_the_cell": 2, "k_points": "5×8", "energy_of_the_equation_per_molecule_eV": {"rev-vdW-DF2": -3.25, "r²SCAN+rVV10": -3.41, "optB88-vdW": -3.67, "BEEF-vdW": -2.41}, "energy_per_area_in_rev-vdW-DF2_eV_per_nm²": -13.3, "change_of_work_function_eV": {"rev-vdW-DF2": -1.79, "r²SCAN+rVV10": -1.84, "optB88-vdW": -1.72, "BEEF-vdW": -1.59}, "work_function_of_the_clean_slab_eV": {"rev-vdW-DF2": 4.84, "r²SCAN+rVV10": 4.77, "optB88-vdW": 4.85, "BEEF-vdW": 4.8}, "tilt_of_each_tail_degrees": [49, 45], "thickness_Å": 12.4, "gauche_bonds_within_the_cell's_tails": 0, "each_molecule's_bonds_to_the_face_Å": ["O–Mo 2.15, O–Mo 2.16, O–Mo 2.19, O–Mo 2.20, C–Mo 2.28, C–Mo 2.63", "O–Mo 2.13, O–Mo 2.17, O–Mo 2.18, O–Mo 2.27, C–Mo 2.35, C–Mo 2.48"], "packings_relaxed_with_the_potential": 238, "DFT's_other_packings_above_it_eV_per_molecule": [0.09, 0.09, 0.11], "notes_on_the_results": {"doubts": ["A carboxylate has bent over, and binds through its carbon too, with two single C–O bonds. Its dipole is unlike the upright form's."]}}, {"molecules_per_nm²": 3.58, "area_per_molecule_Å²": 28.0, "molecules_in_the_cell": 1, "k_points": "8×8", "energy_of_the_equation_per_molecule_eV": {"rev-vdW-DF2": -3.34, "r²SCAN+rVV10": -3.51, "optB88-vdW": -3.74, "BEEF-vdW": -2.57}, "energy_per_area_in_rev-vdW-DF2_eV_per_nm²": -11.9, "change_of_work_function_eV": {"rev-vdW-DF2": -1.76, "r²SCAN+rVV10": -1.85, "optB88-vdW": -1.7, "BEEF-vdW": -1.56}, "work_function_of_the_clean_slab_eV": {"rev-vdW-DF2": 4.86, "r²SCAN+rVV10": 4.76, "optB88-vdW": 4.85, "BEEF-vdW": 4.79}, "tilt_of_each_tail_degrees": [52], "thickness_Å": 11.3, "gauche_bonds_within_the_cell's_tails": 0, "each_molecule's_bonds_to_the_face_Å": ["O–Mo 2.12, O–Mo 2.18, O–Mo 2.18, O–Mo 2.21, C–Mo 2.31, C–Mo 2.48"], "packings_relaxed_with_the_potential": 233, "DFT's_other_packings_above_it_eV_per_molecule": [0.01, 0.02, 0.02], "notes_on_the_results": {"doubts": ["A carboxylate has bent over, and binds through its carbon too, with two single C–O bonds. Its dipole is unlike the upright form's."]}}], "between_the_densities": {"molecules_per_nm²_with_the_lowest_energy_per_molecule": {"rev-vdW-DF2": 3.58, "r²SCAN+rVV10": 3.58, "optB88-vdW": 3.58, "BEEF-vdW": 3.58}, "one_density_is_within_0.05_eV_of_the_lowest_in_every_method": true, "energy_of_each_added_molecule_eV": {"from 3.58 to 4.09 per nm²": {"rev-vdW-DF2": -2.6, "r²SCAN+rVV10": -2.7, "optB88-vdW": -3.2, "BEEF-vdW": -1.3}, "from 4.09 to 4.77 per nm²": {"rev-vdW-DF2": -3.4, "r²SCAN+rVV10": -3.7, "optB88-vdW": -3.9, "BEEF-vdW": -2.8}}, "note": "An added molecule's energy is a small difference between two layers, which magnifies their errors several times."}, "structure_of_one_layer": {"molecules_per_nm²": 4.77, "cell_Å": [[0.908, 5.134, 0.0], [-3.63, 2.567, 0.0], [0.0, 0.0, 42.0]], "atoms_Å": ["Mo -2.72 3.85 1.00 held", "Mo -1.82 5.13 3.22 held", "Mo -1.83 1.27 5.44", "Mo -0.84 2.55 7.59", "Mo 0.00 3.85 1.00 held", "Mo 0.00 0.00 3.22 held", "Mo -2.71 3.86 5.44", "Mo -1.80 5.16 7.80", "Mo -1.82 1.28 1.00 held", "Mo -0.91 2.57 3.22 held", "Mo -0.00 3.85 5.47", "Mo -0.01 0.01 7.54", "O -4.69 6.31 9.34", "C -3.45 5.78 9.63", "O -2.37 6.60 9.33", "C -3.32 5.14 10.98", "C -4.45 4.24 11.47", "C -4.19 3.81 12.91", "C -5.30 2.97 13.55", "C -5.01 2.60 15.00", "C -6.11 1.76 15.66", "C -5.82 1.43 17.12", "C -6.91 0.59 17.78", "C -6.64 0.28 19.26", "C -7.69 -0.64 19.88", "C -7.44 -0.92 21.35", "N -8.42 -1.90 21.86", "H -3.20 5.99 11.69", "H -2.36 4.59 11.00", "H -5.42 4.77 11.39", "H -4.54 3.36 10.80", "H -3.24 3.25 12.96", "H -4.03 4.71 13.53", "H -6.26 3.53 13.50", "H -5.47 2.05 12.96", "H -4.05 2.06 15.06", "H -4.86 3.53 15.59", "H -6.25 0.83 15.09", "H -7.07 2.30 15.59", "H -4.85 0.90 17.20", "H -5.69 2.37 17.69", "H -7.88 1.11 17.69", "H -7.02 -0.36 17.22", "H -5.64 -0.19 19.36", "H -6.59 1.22 19.83", "H -7.73 -1.60 19.33", "H -8.69 -0.18 19.76", "H -6.43 -1.34 21.48", "H -7.46 0.05 21.90", "H -8.32 -2.02 22.87", "H -9.37 -1.57 21.70"]}, "run_times": ["rev-vdW-DF2 relaxation of a molecule in VASP, with the learned potential PET-MAD-S choosing the steps, 4 runs (40 atoms): 413 to 710 s each on 32 vCPUs (AMD EPYC).", "single points of a molecule in VASP, in rev-vdW-DF2, optB88-vdW, BEEF-vdW (40 atoms): 403 s on 32 vCPUs (AMD EPYC).", "single points of a molecule in VASP, in r²SCAN+rVV10 (40 atoms): 437 s on 32 vCPUs (AMD EPYC).", "rev-vdW-DF2 relaxation of a molecule in VASP, with the learned potential PET-MAD-S choosing the steps (2 atoms): 160 s on 8 vCPUs (AMD EPYC).", "single points of a molecule in VASP, in rev-vdW-DF2, optB88-vdW, BEEF-vdW (2 atoms): 206 s on 8 vCPUs (AMD EPYC).", "single points of a molecule in VASP, in r²SCAN+rVV10 (2 atoms): 183 s on 8 vCPUs (AMD EPYC).", "search over packings with the learned potential PET-MAD-S and D3, 12 runs (22 to 55 atoms): 124 to 704 s each on 16 vCPUs (AMD EPYC, Intel Xeon).", "rev-vdW-DF2 relaxation in VASP, with the learned potential PET-MAD-S choosing the steps, 12 runs (51 to 106 atoms): 712 to 5,000 s each on 32 vCPUs (AMD EPYC, Intel Xeon).", "rev-vdW-DF2 relaxation in VASP, with the learned potential PET-MAD-S choosing the steps, 9 runs (12 to 28 atoms): 832 to 3,658 s each on 16 vCPUs (AMD EPYC).", "single points in VASP, in rev-vdW-DF2, optB88-vdW, BEEF-vdW, 6 runs (51 to 106 atoms): 1,913 to 6,388 s each on 32 vCPUs (AMD EPYC).", "single points in VASP, in r²SCAN+rVV10, 6 runs (12 to 106 atoms): 1,374 to 11,144 s each on 32 vCPUs (AMD EPYC, Intel Xeon).", "single points in VASP, in rev-vdW-DF2, with spin, 3 runs (51 to 106 atoms): 638 to 1,958 s each on 32 vCPUs (AMD EPYC, Intel Xeon).", "single points in VASP, in rev-vdW-DF2, optB88-vdW, BEEF-vdW, 6 runs (12 to 28 atoms): 2,645 to 6,617 s each on 16 vCPUs (AMD EPYC).", "search over packings with the learned potential PET-MAD-S and D3, 6 runs (48 to 106 atoms): 302 to 1,658 s each on 32 vCPUs (AMD EPYC)."]}